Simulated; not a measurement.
{"material": "RhSi", "structure_type": "MnP type", "space_group": "Pnma (62)", "method": "Plane-wave PAW DFT, on a perfect, fully ordered crystal. r²SCAN, PBEsol and RPBE each relaxed it at 0 K within its space group, and searched its primitive cell for a lower electronic or magnetic state. Each keeps its own lattice. The main method is r²SCAN, whose lattice and moments any further method takes, with no such search. Spin–orbit coupling is left out unless it's named. The values are thermal means at 295 K over the interpolated bands' Fermi surface, of both spins. ρλ is the resistivity times the mean free path if every state has the same path, and at equal specularity and reflection a lower one usually means that walls and grain boundaries cost less. Its mean is that of the mean conductivity. The ballistic conductance is per area of the named plane. Sheets are counted in the double-zone scheme where the space group sticks bands together. These values have no lab check of their own.", "conventional_cell_by_method": {"r²SCAN": {"a_A": 5.5445, "b_A": 3.0898, "c_A": 6.3786}, "PBEsol": {"a_A": 5.5383, "b_A": 3.0615, "c_A": 6.3683}, "RPBE": {"a_A": 5.6105, "b_A": 3.1238, "c_A": 6.4537}}, "primitive_cell_in_r²SCAN": {"vectors_A": [[5.5445, 0.0, 0.0], [0.0, 3.0898, 0.0], [0.0, 0.0, 6.3786]], "fractional_sites": [["Si", 0.6838, 0.25, 0.9431], ["Si", 0.3162, 0.75, 0.0569], ["Si", 0.1838, 0.25, 0.5569], ["Si", 0.8162, 0.75, 0.4431], ["Rh", 0.5021, 0.25, 0.2975], ["Rh", 0.4979, 0.75, 0.7025], ["Rh", 0.0021, 0.25, 0.2025], ["Rh", 0.9979, 0.75, 0.7975]]}, "by_method": {"r²SCAN": {"rho_lambda_1e-16_ohm_m2": {"along a": 109.0, "along b": 15.8, "along c": 30.5, "mean": 28.5}, "ballistic_conductance_1e15_S_m2": {"(001)": 0.242, "(100)": 0.118, "(010)": 0.379, "(110)": 0.334, "(101)": 0.18, "(011)": 0.36, "(111)": 0.325, "mean over all planes": 0.263}, "area_of_both_spins_per_A2": 10.7, "mean_speed_1e5_m_s": 3.74, "states_per_eV_and_atom": 0.266}, "PBEsol": {"rho_lambda_1e-16_ohm_m2": {"along a": 107.0, "along b": 17.6, "along c": 31.0, "mean": 30.5}, "ballistic_conductance_1e15_S_m2": {"(001)": 0.235, "(100)": 0.115, "(010)": 0.345, "(110)": 0.305, "(101)": 0.176, "(011)": 0.331, "(111)": 0.3, "mean over all planes": 0.246}, "area_of_both_spins_per_A2": 10.0, "mean_speed_1e5_m_s": 3.4, "states_per_eV_and_atom": 0.274}, "RPBE": {"rho_lambda_1e-16_ohm_m2": {"along a": 108.0, "along b": 16.5, "along c": 32.0, "mean": 29.7}, "ballistic_conductance_1e15_S_m2": {"(001)": 0.228, "(100)": 0.115, "(010)": 0.363, "(110)": 0.321, "(101)": 0.173, "(011)": 0.345, "(111)": 0.312, "mean over all planes": 0.253}, "area_of_both_spins_per_A2": 10.3, "mean_speed_1e5_m_s": 3.35, "states_per_eV_and_atom": 0.301}, "r²SCAN with spin–orbit coupling": {"rho_lambda_1e-16_ohm_m2": {"along a": 110.0, "along b": 16.3, "along c": 31.5, "mean": 29.4}, "ballistic_conductance_1e15_S_m2": {"(001)": 0.236, "(100)": 0.115, "(010)": 0.368, "(110)": 0.325, "(101)": 0.175, "(011)": 0.35, "(111)": 0.315, "mean over all planes": 0.255}, "area_of_both_spins_per_A2": 10.4, "mean_speed_1e5_m_s": 3.64, "states_per_eV_and_atom": 0.268}, "LAK": {"rho_lambda_1e-16_ohm_m2": {"along a": 111.0, "along b": 16.8, "along c": 30.3, "mean": 29.5}, "ballistic_conductance_1e15_S_m2": {"(001)": 0.241, "(100)": 0.116, "(010)": 0.361, "(110)": 0.319, "(101)": 0.179, "(011)": 0.345, "(111)": 0.311, "mean over all planes": 0.254}, "area_of_both_spins_per_A2": 10.4, "mean_speed_1e5_m_s": 3.75, "states_per_eV_and_atom": 0.256}, "TASK": {"rho_lambda_1e-16_ohm_m2": {"along a": 108.0, "along b": 14.5, "along c": 31.2, "mean": 27.2}, "ballistic_conductance_1e15_S_m2": {"(001)": 0.24, "(100)": 0.122, "(010)": 0.408, "(110)": 0.36, "(101)": 0.18, "(011)": 0.386, "(111)": 0.348, "mean over all planes": 0.276}, "area_of_both_spins_per_A2": 11.3, "mean_speed_1e5_m_s": 4.1, "states_per_eV_and_atom": 0.256}, "HSE06": {"rho_lambda_1e-16_ohm_m2": {"along a": 131.0, "along b": 19.8, "along c": 31.0, "mean": 33.2}, "ballistic_conductance_1e15_S_m2": {"(001)": 0.232, "(100)": 0.103, "(010)": 0.312, "(110)": 0.276, "(101)": 0.169, "(011)": 0.3, "(111)": 0.27, "mean over all planes": 0.226}, "area_of_both_spins_per_A2": 9.21, "mean_speed_1e5_m_s": 4.67, "states_per_eV_and_atom": 0.181}}, "mean_rho_lambda": {"range_across_methods_as_percent_of_their_mean": 20.0, "over_copper's_in_the_same_functional": {"r²SCAN": 4.34, "PBEsol": 4.67, "RPBE": 4.29, "r²SCAN with spin–orbit coupling": 4.46, "LAK": 4.48, "TASK": 4.13, "HSE06": 5.04}}, "sheets_in_r²SCAN_at_0_K_with_at_least_1_percent_of_the_area": [{"copies": 1, "form": "open", "percent_of_the_area": 57.0, "mean_speed_1e5_m_s": 3.82}, {"copies": 2, "form": "closed, around holes", "percent_of_the_area": 43.0, "mean_speed_1e5_m_s": 3.64}], "percent_of_the_projected_states_within_0.1_eV_of_the_Fermi_level_in_r²SCAN": {"Si s": 5, "Si p": 20, "Rh s": 3, "Rh p": 2, "Rh d": 71}, "run_times": ["r²SCAN relaxation of the crystal, with a search for lower electronic states, in the DFT code (8 atoms): 232 s on 32 vCPUs (AMD EPYC).", "PBEsol relaxation of the crystal, with a search for lower electronic states, in the DFT code (8 atoms): 65 s on 32 vCPUs (AMD EPYC).", "RPBE relaxation of the crystal, with a search for lower electronic states, in the DFT code (8 atoms): 75 s on 32 vCPUs (AMD EPYC).", "r²SCAN Fermi surface, in the DFT code (8 atoms): 30 s on 16 vCPUs (AMD EPYC).", "PBEsol Fermi surface, in the DFT code (8 atoms): 20 s on 16 vCPUs (AMD EPYC).", "RPBE Fermi surface, in the DFT code (8 atoms): 12 s on 16 vCPUs (AMD EPYC).", "r²SCAN with spin–orbit coupling Fermi surface, in the DFT code (8 atoms): 55 s on 16 vCPUs (AMD EPYC).", "LAK Fermi surface, in the DFT code (8 atoms): 23 s on 16 vCPUs (AMD EPYC).", "TASK Fermi surface, in the DFT code (8 atoms): 24 s on 16 vCPUs (AMD EPYC).", "HSE06 Fermi surface, in the DFT code (8 atoms): 46 s on 16 vCPUs (AMD EPYC)."]}